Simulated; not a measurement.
{"film": "amorphous InGaZnO₄ (cooled at 270 K/ps)", "defect": "one added O", "series": "Added O atoms in amorphous InGaZnO₄ (cooled at 270 K/ps), from site to site", "method": "Plane-wave PAW DFT in our DFT code, at the one k-point (¼, ¼, ¼) and at the film's own fixed lattice. r²SCAN found the structures, with the middle of a smooth cutoff at 330 eV in the searches and then at 540 eV. HSE06, DD-PBE0 and HISS are single points at those structures, at 510 eV. DD-PBE0 has 1/ε∞ = 0.279 of exact exchange, by the film's calculated ε∞, and HISS is a double range-separated hybrid. An even number of electrons was relaxed without spin, and then tested for a lower magnetic state in r²SCAN, but in the hybrids only at a peroxide's saddles with a narrow gap. \"HSE06, relaxed\" is no single point, but has each structure converged again in HSE06. At each charge DFT relaxed starting structures about the site. Where a first round of those gave a form of the wanted sort, with an even number of electrons, a learned potential proposed more. The lowest form of that sort was taken, which needn't be the lowest in the cell. Where hops were searched, it then settled, step by step, into any lower minimum that it reaches with its charge kept, either over less than 0.2 eV or, if that minimum is no hop away, by a way no higher than its lowest hop. The film wasn't annealed about it. At −2 the added O is an oxide ion like the rest, and is taken to be the one that is left over when all O are matched to the perfect film's sites by the least movement. At 0 two O are bonded, as a peroxide. The first starts lay within about 3.5 Å of the chosen O, and were followed wherever they relaxed to. The charge −1, which has one hole within 4.2 Å of the added O, was searched from their forms. A single hole counts as trapped if two atoms have at least 0.45 of its spin in r²SCAN, by Hirshfeld's moments. r²SCAN tends to spread a hole, and to distort the film too little about it. It may find none where a hybrid would, and the hybrids' single points may bind one too weakly. That, or a missed form, would make the correlation energy U too low. So a hole was also relaxed in HSE06 directly, with the metals pushed back from one O near the defect, and the spin set there. It began from r²SCAN's lowest minimum, or from the form with no hole, and r²SCAN's starts may include its result. In \"HSE06, relaxed\", levels and comparisons between sites take the lower of the two forms, unless that hole went over 4.2 Å away. Where it's over 0.1 eV the lower, those comparisons leave out the other methods' values that involve this charge, as a film's means always do. They leave out those values in every method where HSE06's hole didn't stay at the defect, and r²SCAN's lies over 0.2 eV above one that spread or went elsewhere. A hop moves the defect by over 1.5 Å, or changes which anions are bonded to each other. It keeps its charge all the way, and in r²SCAN has a barrier back of at least 0.15 eV. Ways on which the charge leaves for a band weren't aimed at, and don't count. An oxide ion often moves by pushing on the next, so any O within 3 Å of it may make that move. But where the spare's own place moves no more than 1.5 Å, it's called a rearrangement, and isn't ranked among the ion's hops. A peroxide's paths were searched without spin, so a lower one on which its two holes part would be missed. A hop's barrier is r²SCAN's highest saddle over the start, with no zero-point energy or correction for images. Where it has several, those within 0.1 eV of that one were tested too, and some lower ones, as where its prefactor is large. So was every saddle at which a peroxide's bond is over 1.6 Å long, or shared with a third O, as the hybrids raise those. Its rate adds the waiting time over any of them that lengthens the wait by a quarter or more in some method. An untested one may still be the slowest. A rate is along that one way, and counts no time in any minimum but the start. A hop's end may fall further. A single hop may be undone, so these aren't the activation energies of diffusion. Climbing-image nudged elastic bands (NEBs) ran towards the likeliest neighbouring minima. A saddle was sought at each hump, and any that converged was relaxed down both sides, until saddles, or NEBs with no hump, joined the two ends, or a few rounds had run. The lowest hops found are given, with each sort of end in turn. Rates are from harmonic transition-state theory with quantum modes and no thermal expansion, times Skodje and Truhlar's tunnelling factor for a parabolic barrier. A prefactor is one saddle's rate divided by exp(−barrier/kT), so it includes the zero-point energy, which the barrier leaves out. Every method's rate has r²SCAN's prefactor, in which any other mode within 15 cm⁻¹ of zero counts as 15. The modes are the whole cell's, at the lower cutoff. Structures and charges are r²SCAN's. A way that was still unjoined after a few rounds of NEBs was dropped, unless those put it under every joined hop, in which case more were run. In, Ga and Zn count as bonded to O, F or N within 2.65, 2.35 and 2.5 Å, and to Cl within 0.35 more. Two anions are bonded within 2.1 Å, or 2.3 with Cl. A metal's count of O leaves out an added O₂. Its bond to O is broken or made if it passes that length by 0.15 Å on both sides.", "film's_making": "The film is modelled by 8 cubic, periodic and stoichiometric cells of 168 atoms, with no surface and no hydrogen of their own. A learned potential cooled each from a melt, at 270 K/ps from 1,900 to 700 K, at no pressure. r²SCAN relaxed the cells to zero pressure, though a cube keeps a shear stress of about 1 GPa, and aged them: it put a vacancy (neutral, and +2) or a proton at each O, or a hydride beside each metal atom, relaxed, undid that and relaxed again, and kept any form that was over 0.04 eV lower with no O–O or metal–metal bond. A wider search can still find lower ones. A sputtered or ALD film isn't made so, and its structure may differ.", "known_errors": "At 14 sites of seven such defects in two compositions, r²SCAN's search was repeated with about twice the starts and paths. Two, of F and Cl in an O's place, found lower starts and hadn't ended. Of the others' 14 lowest barriers, eight stayed within 0.05 eV, and six fell, by 3 to 23%, so a lower hop is often missed. Converged again in cells four times as large, in r²SCAN at the lower cutoff, 13 barriers moved by 0.06 eV (root mean square; 4% of their mean), and one of them by about 20%. Another, which moves 26 atoms, didn't converge there. At the same structures, 94 r²SCAN barriers, none of them O₂'s, differed in VASP by 0.05 eV (root mean square; 4% of their mean), and the oxide ion's by 9%. Against the RPA at the same structures, 131 barriers of F, Cl, N₂ and the oxide ion differed by 8% in r²SCAN, 4% in HSE06, 5% in DD-PBE0 and 14% in HISS (root mean squares, over their mean of 1.3 eV). But 31 of a peroxide were on average 5% under the RPA's in r²SCAN, and 28% over it in HSE06, 33% in DD-PBE0 and 55% in HISS. These defects' prefactors weren't tested, and nor was the harmonic approximation.", "lab_check": "We know of no measured barrier or rate that is surely this defect's, so these values are unchecked.", "cell": {"atoms": "In24 Ga24 Zn24 O96", "side_Å": 13.01, "film's_density_g/cm³": 5.75}, "site": "cell 3, site 167, an O that was chosen at random, apart from its cell's others", "charges": [{"charge": "−2", "start": {"it_is": "an oxide ion", "its_anions": [{"atom": "O", "its_metals_(and_how_many_O_each_has)": "Zn at 1.97 Å (4 O), Zn at 2.04 Å (4 O), In at 2.11 Å (5 O), In at 2.20 Å (6 O)", "Bader_charge_e": -1.3}]}, "other_charges'_lowest_forms,_with_electrons_at_the_conduction_edge": {"0": {"away_Å": 6.7, "over_this_start,_with_that_move_but_no_barrier_eV": {"r²SCAN": 1.9, "HSE06": 2.25, "DD-PBE0": 3.1, "HISS": 3.19, "HSE06, relaxed": 2.3}}, "−1": {"away_Å": 6.8, "over_this_start,_with_that_move_but_no_barrier_eV": {"r²SCAN": 1.27, "HSE06": 1.54, "DD-PBE0": 1.95, "HISS": 1.94, "HSE06, relaxed": 1.5}}}, "search": "43 relaxations at neighbouring places, 30 NEBs and 20 saddles, some of which may be the same", "hops": [{"hop": "the spare oxide ion moves on", "the_spare's_place_moves,_whichever_O_takes_it,_by_Å": 4.81, "saddles_on_the_way": 3, "film's_change": {"furthest_move": "O by 2.68 Å", "move_over_0.5_Å": "9 O, 3 Zn and 1 In", "bonds_broken": "2 In–O, 1 Ga–O and 7 Zn–O", "bonds_made": "4 In–O, 4 Ga–O and 5 Zn–O"}, "saddle": {"its_unstable_mode_moves_most": "Zn", "moving_O's_metals": "Ga at 1.87 Å (5 O), Zn at 1.95 Å (5 O), Zn at 2.15 Å (5 O), Zn at 2.36 Å (4 O)", "atoms_within_3.5_Å_of_the_moving_O_xyz": "O 0.00 0.00 0.00; Ga 1.79 0.56 0.01; Zn -1.33 1.08 0.92; Zn -1.13 0.31 -1.80; Zn -0.21 -1.48 1.83; O 2.43 -1.13 -0.76; O 1.46 1.41 1.97; O -2.76 0.57 -0.30; O 1.69 2.03 -1.15; O -2.09 -1.10 1.66; O -1.90 -2.16 -1.12; O 0.33 -3.03 0.86; O 0.57 -0.05 -3.16; Ga -3.04 -1.31 0.05; O -0.88 3.25 0.23; O -1.11 1.99 2.58; Ga -0.65 -3.37 -0.63", "imaginary_wavenumber_cm⁻¹": 61}, "end": {"it_is": "an oxide ion", "its_anions": [{"atom": "O", "its_metals_(and_how_many_O_each_has)": "Ga at 1.83 Å (4 O), Ga at 2.03 Å (6 O), In at 2.08 Å (5 O)", "Bader_charge_e": -1.3}]}, "end_over_the_start_eV": {"r²SCAN": 0.52, "HSE06": 0.72, "DD-PBE0": 0.76, "HISS": 0.95, "HSE06, relaxed": 0.72}, "barrier_eV": {"r²SCAN": 0.76, "HSE06, relaxed": 0.84}, "barrier's_range_across_methods": {"eV": 0.22, "percent_of_their_mean": 26}, "zero-point_change_eV": -0.04, "other_saddles_that_slow_it": [{"over_r²SCAN's_highest_eV": {"r²SCAN": 0.0, "HSE06": 0.08, "DD-PBE0": 0.1, "HISS": 0.21}, "imaginary_wavenumber_cm⁻¹": 49, "zero-point_change_eV": -0.06, "prefactor_THz": {"100 °C": 5.8, "250 °C": 4.1, "400 °C": 3.5}}, {"over_r²SCAN's_highest_eV": {"r²SCAN": -0.03, "HSE06": 0.12, "DD-PBE0": 0.16, "HISS": 0.33}, "imaginary_wavenumber_cm⁻¹": 57, "zero-point_change_eV": -0.08, "prefactor_THz": {"100 °C": 16.0, "250 °C": 10.0, "400 °C": 8.4}}], "rates": {"100 °C": {"prefactor_THz": 150.0, "log10_of_the_rate_per_second": {"r²SCAN": 2.5, "HSE06": -0.1, "DD-PBE0": -0.8, "HISS": -4.6, "HSE06, relaxed": -0.1}, "range_in_decades": 7.0}, "250 °C": {"prefactor_THz": 140.0, "log10_of_the_rate_per_second": {"r²SCAN": 5.2, "HSE06": 3.4, "DD-PBE0": 2.9, "HISS": 0.3, "HSE06, relaxed": 3.4}, "range_in_decades": 4.9}, "400 °C": {"prefactor_THz": 140.0, "log10_of_the_rate_per_second": {"r²SCAN": 6.8, "HSE06": 5.3, "DD-PBE0": 5.0, "HISS": 3.0, "HSE06, relaxed": 5.4}, "range_in_decades": 3.8}}, "notes": ["Its rates count the other saddles given too, while the barrier and the prefactor beside them are those of r²SCAN's highest alone. A height over it is from single points at both saddles, as the search left them, with spin tested only at a narrow gap. Relaxed HSE06 takes HSE06's.", "Much of the cell rearranges on the way, so its barrier and prefactor may depend strongly on the cell's size."]}, {"hop": "the spare oxide ion moves on", "the_spare's_place_moves,_whichever_O_takes_it,_by_Å": 4.29, "saddles_on_the_way": 1, "film's_change": {"furthest_move": "O by 1.65 Å", "move_over_0.5_Å": "8 O, 2 Zn and 1 In", "bonds_broken": "2 In–O, 1 Ga–O and 4 Zn–O", "bonds_made": "3 In–O and 5 Zn–O"}, "saddle": {"its_unstable_mode_moves_most": "O", "moving_O's_metals": "Zn at 1.91 Å (4 O), In at 2.10 Å (5 O), Zn at 2.11 Å (5 O), Zn at 2.44 Å (5 O), Zn at 2.46 Å (5 O)", "atoms_within_3.5_Å_of_the_moving_O_xyz": "O 0.00 0.00 0.00; Zn 1.12 -0.07 -1.55; In -0.72 1.26 1.51; Zn -0.82 -1.79 0.77; Zn 1.90 -0.37 1.49; Zn -1.95 -0.08 -1.50; O -0.22 -0.67 2.40; O -0.44 -0.63 -2.73; O -0.06 -2.81 -0.72; O 0.33 2.90 0.60; O 1.32 1.85 -2.03; O -2.75 -1.42 -0.12; O -2.04 1.87 -1.44; O 2.46 -1.39 -1.58; O -2.77 1.12 1.36; O 3.19 0.72 0.37; Zn 1.91 -2.88 -0.40", "imaginary_wavenumber_cm⁻¹": 147}, "end": {"it_is": "an oxide ion", "its_anions": [{"atom": "O", "its_metals_(and_how_many_O_each_has)": "Zn at 1.94 Å (4 O), Zn at 2.01 Å (5 O), In at 2.10 Å (5 O), Zn at 2.11 Å (5 O)", "Bader_charge_e": -1.29}]}, "end_over_the_start_eV": {"r²SCAN": 0.64, "HSE06": 0.76, "DD-PBE0": 0.79, "HISS": 0.96, "HSE06, relaxed": 0.75}, "barrier_eV": {"r²SCAN": 0.84, "HSE06": 0.99, "DD-PBE0": 1.03, "HISS": 1.28, "HSE06, relaxed": 0.98}, "barrier's_range_across_methods": {"eV": 0.44, "percent_of_their_mean": 43}, "zero-point_change_eV": -0.09, "rates": {"100 °C": {"prefactor_THz": 300.0, "log10_of_the_rate_per_second": {"r²SCAN": 3.1, "HSE06": 1.1, "DD-PBE0": 0.5, "HISS": -2.8, "HSE06, relaxed": 1.2}, "range_in_decades": 5.9}, "250 °C": {"prefactor_THz": 210.0, "log10_of_the_rate_per_second": {"r²SCAN": 6.2, "HSE06": 4.8, "DD-PBE0": 4.4, "HISS": 2.0, "HSE06, relaxed": 4.9}, "range_in_decades": 4.2}, "400 °C": {"prefactor_THz": 180.0, "log10_of_the_rate_per_second": {"r²SCAN": 8.0, "HSE06": 6.9, "DD-PBE0": 6.5, "HISS": 4.7, "HSE06, relaxed": 6.9}, "range_in_decades": 3.3}}}], "barriers_of_the_other_hops_that_were_found,_in_r²SCAN_at_the_lower_cutoff_eV": [0.89, 1.17, 1.42, 1.57], "notes": ["While its hops were searched, it settled 0.32 eV under the first search's lowest form, in r²SCAN, and they start from there.", "r²SCAN's search also met a minimum 0.57 eV under the start, with the defect 7.4 Å away and 8 of the atoms moved by over 0.5 Å."]}, {"charge": "0", "start": {"it_is": "a peroxide ion", "bonds": ["O–O at 1.513 Å"], "its_anions": [{"atom": "O", "its_metals_(and_how_many_O_each_has)": "Ga at 1.84 Å (4 O), Zn at 2.01 Å (4 O)", "Bader_charge_e": -0.77}, {"atom": "O", "its_metals_(and_how_many_O_each_has)": "In at 2.13 Å (6 O)", "Bader_charge_e": -0.64}]}, "other_charges'_lowest_forms,_with_electrons_at_the_conduction_edge": {"−1": {"away_Å": 2.3, "over_this_start,_with_that_move_but_no_barrier_eV": {"r²SCAN": -0.63, "HSE06": -0.71, "DD-PBE0": -1.15, "HISS": -1.25, "HSE06, relaxed": -0.81}}, "−2": {"away_Å": 6.7, "over_this_start,_with_that_move_but_no_barrier_eV": {"r²SCAN": -1.9, "HSE06": -2.25, "DD-PBE0": -3.1, "HISS": -3.19, "HSE06, relaxed": -2.3}}}, "search": "36 relaxations at neighbouring places, 16 NEBs and 18 saddles, some of which may be the same", "hops": [{"hop": "the O–O bond passes to another pair of O", "saddles_on_the_way": 4, "film's_change": {"furthest_move": "O by 2.83 Å", "move_over_0.5_Å": "5 O, 1 In and 2 Zn", "bonds_broken": "2 In–O, 1 Ga–O and 3 Zn–O", "bonds_made": "1 In–O, 2 Ga–O and 4 Zn–O"}, "saddle": {"its_unstable_mode_moves_most": "O", "bonds": ["O–O at 1.934 Å", "O–O at 1.970 Å"], "its_anions": [{"atom": "O", "its_metals_(and_how_many_O_each_has)": "Ga at 2.17 Å (6 O), In at 2.24 Å (6 O), In at 2.50 Å (6 O)", "Bader_charge_e": -0.66}, {"atom": "O", "its_metals_(and_how_many_O_each_has)": "Ga at 1.89 Å (4 O), Ga at 1.99 Å (6 O), Zn at 2.02 Å (4 O)", "Bader_charge_e": -1.06}, {"atom": "O", "its_metals_(and_how_many_O_each_has)": "Ga at 1.83 Å (4 O), Zn at 2.03 Å (4 O), In at 2.24 Å (6 O)", "Bader_charge_e": -1.06}], "moving_O's_metals": "Ga at 2.17 Å (6 O), In at 2.24 Å (6 O), In at 2.50 Å (6 O)", "imaginary_wavenumber_cm⁻¹": 287}, "end": {"it_is": "a peroxide ion", "bonds": ["O–O at 1.527 Å"], "its_anions": [{"atom": "O", "its_metals_(and_how_many_O_each_has)": "Ga at 2.17 Å (6 O), In at 2.17 Å (6 O)", "Bader_charge_e": -0.68}, {"atom": "O", "its_metals_(and_how_many_O_each_has)": "Ga at 1.95 Å (4 O), Zn at 2.09 Å (4 O), Ga at 2.12 Å (6 O)", "Bader_charge_e": -0.78}]}, "end_over_the_start_eV": {"r²SCAN": 0.54, "HSE06": 0.6, "DD-PBE0": 0.59, "HISS": 0.6, "HSE06, relaxed": 0.59}, "barrier_eV": {"r²SCAN": 1.07, "HSE06, relaxed": 1.55}, "barrier's_range_across_methods": {"eV": 0.85, "percent_of_their_mean": 55}, "zero-point_change_eV": -0.04, "rates": {"100 °C": {"prefactor_THz": 8.0, "log10_of_the_rate_per_second": {"r²SCAN": -1.5, "HSE06": -8.2, "DD-PBE0": -9.1, "HISS": -13.0, "HSE06, relaxed": -8.1}, "range_in_decades": 11.5}, "250 °C": {"prefactor_THz": 6.3, "log10_of_the_rate_per_second": {"r²SCAN": 2.5, "HSE06": -2.3, "DD-PBE0": -2.9, "HISS": -5.7, "HSE06, relaxed": -2.2}, "range_in_decades": 8.2}, "400 °C": {"prefactor_THz": 5.7, "log10_of_the_rate_per_second": {"r²SCAN": 4.8, "HSE06": 1.0, "DD-PBE0": 0.5, "HISS": -1.6, "HSE06, relaxed": 1.1}, "range_in_decades": 6.4}}}], "barriers_of_the_other_hops_that_were_found,_in_r²SCAN_at_the_lower_cutoff_eV": [1.17, 1.36, 1.63, 1.96], "notes": ["r²SCAN's search also met a minimum 0.42 eV under the start, with the defect 3.6 Å away and 1 of the atoms moved by over 0.5 Å.", "In r²SCAN, HSE06, DD-PBE0, HISS and relaxed HSE06, another charge's lowest form lies under the top of every hop that was found, so it may sooner change its charge in a film that has free electrons. Doing so in place may take more."]}], "note_on_the_runs": "A run of rough relaxations has up to four, with the time of all and the steps of the longest.", "run_times": ["rough r²SCAN relaxations of a search, in our DFT code, 21 runs (169 atoms): 225 to 2,127 s each on 4 vCPUs (AMD EPYC, Intel Xeon).", "rough r²SCAN bands, with their saddles and descents, in our DFT code, 46 runs (169 atoms): 187 to 7,036 s each on 4 vCPUs (AMD EPYC, Intel Xeon).", "r²SCAN saddle search and single point, in our DFT code, 3 runs (169 atoms): 291 to 738 s each on 8 vCPUs (Intel Xeon).", "single points in HSE06, DD-PBE0, HISS, with the search for lower states, in our DFT code, 6 runs (169 atoms): 39 to 60 s each on one H100.", "HSE06 saddle search and single point, in our DFT code, 3 runs (169 atoms): 35 to 40 s each on one H100.", "r²SCAN relaxation and single point, in our DFT code, 3 runs (169 atoms): 192 to 392 s each on 8 vCPUs (AMD EPYC, Intel Xeon).", "HSE06 relaxation and single point, in our DFT code, 3 runs (169 atoms): 23 to 26 s each on one H100.", "the whole cell's rough r²SCAN force constants, by finite differences, in our DFT code, 7 runs (169 atoms): 188 to 231 s each on one H100.", "single points in r²SCAN, HSE06, DD-PBE0, HISS, with the search for lower states, in our DFT code, 3 runs (169 atoms): 40 to 47 s each on one H100."]}